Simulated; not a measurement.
{"formula": "Fr5AgPoO2", "space_group": "P4/mmm", "property": "relaxed structure and formation energy", "method": {"name": "r²SCAN+rVV10", "program": "dft", "known_error": "On compounds with a large volume per atom in our tests, it missed measured formation enthalpies by 0.06 eV per atom and volumes by 1.7% on average."}, "notes": ["A learned potential took the relaxation's first steps, and DFT finished it. No distortion of lower symmetry was looked for, except any that an order of spins or orbitals brings, so the crystal may be unstable against one.", "The values with spin–orbit coupling rest on a further run, with no atom moved. All the others leave it out.", "The hull is built from a list of measured and predicted phases of these elements, in the same method. Most of those were relaxed by a learned potential and then loosely by DFT, which in a few left the potential's cell as it was.", "The density takes Po's mass number as 209.", "A label such as Fr1 counts that element's sites, in the structure's order.", "Our list of phases has no other structure of this formula, so none was compared.", "Nearly all the compounds of Fr and Po from which the hull is built are copies of like elements' compounds, so a missing competing phase is likelier than usual.", "Polonium and francium have no stable isotopes, so this crystal is radioactive.", "r²SCAN+rVV10 puts Cu's and Ag's filled d levels too high, so such a compound's gap is typically 0.6 to 1.1 eV too narrow, and can close."], "structure": {"cell": {"a": 6.071, "c": 9.973}, "sites": [["Fr", "1a", 0, 0, 0], ["Fr", "4i", 0, 0.5, 0.2727], ["Ag", "1b", 0, 0, 0.5], ["Po", "1c", 0.5, 0.5, 0], ["O", "2g", 0, 0, 0.2985]], "relaxed_in": "r²SCAN+rVV10", "before_relaxation": {"source": "a guess, made by putting other elements into another crystal's structure, with its cell estimated from like compounds, by learned potentials and a fit to DFT's volumes", "space_group": "P4/mmm", "cell": {"a": 6.153, "c": 10.157}, "sites": [["Fr", "1a", 0, 0, 0], ["Fr", "4i", 0, 0.5, 0.2702], ["Ag", "1b", 0, 0, 0.5], ["Po", "1c", 0.5, 0.5, 0], ["O", "2g", 0, 0, 0.2967]]}}, "values": {"formation_energy_eV_per_atom": -1.034, "energy_above_hull_meV_per_atom": 12, "band_gap_eV": 0.76, "gap_is_direct": false, "least_direct_gap_eV": 0.78, "density_g_per_cm3": 6.61, "volume_Å3_per_atom": 40.84, "magnetic_order": "none", "formation_energy_with_spin_orbit_eV_per_atom": -1.027, "band_gap_with_spin_orbit_eV": 0.76, "least_direct_gap_with_spin_orbit_eV": 0.79, "dimensions_of_bonding": 3, "is_polar": false, "nearest_neighbours_Å": {"Ag–O": 2.01, "Fr–O": 2.98, "Fr–Po": 4.08}, "neighbours": {"Fr1": "2 O at 2.98 Å (180° apart), 8 Fr at 4.08 Å and 4 Po at 4.29 Å", "Fr2": "2 O at 3.05 Å (170° apart), 2 Ag at 3.79 Å, 2 Fr at 4.08 Å and 2 Po at 4.08 Å", "Ag": "2 O at 2.01 Å (180° apart)", "Po": "12 Fr (8 at 4.08 and 4 at 4.29 Å) [cuboctahedron]", "O": "1 Ag at 2.01 Å and 5 Fr (1 at 2.98 and 4 at 3.05 Å) [OAgFr₅ octahedron, angles 85 to 95°]"}, "lowest_mixture_of_other_formulas": [{"formula": "Fr6Po2O", "space_group": "P-3m1", "share_of_atoms": 0.417, "formation_energy_eV_per_atom": -1.123, "structure_is_by_analogy": true}, {"formula": "Fr2O", "space_group": "R-3m", "share_of_atoms": 0.306, "formation_energy_eV_per_atom": -1.147, "structure_is_by_analogy": true}, {"formula": "Fr4PoO4", "space_group": "P-1", "share_of_atoms": 0.167, "formation_energy_eV_per_atom": -1.367, "structure_is_by_analogy": true}, {"formula": "Ag", "share_of_atoms": 0.111}], "energy_above_that_mixture_meV_per_atom": 12}, "notes_on_the_results": {"notes": ["The formation energy is relative to bcc Fr (a calculated form, as the solid has never been made), fcc Ag, simple cubic Po and O₂ molecules.", "The relaxed crystal is itself among the listed phases, one built by analogy with a form of Cs₅AgO₂Te.", "No moments survive from a start with parallel spins.", "The band gap is indirect, from Z to Γ. The least direct gap lies at Γ.", "Spin–orbit coupling changes the gap by at most a third, and on average narrows the direct gaps by under a third of the least one, so the bands are taken not to be inverted by it."]}, "run_times": {"relaxation_and_ground_state": ["The learned potential PET-MAD, first guess at the structure, which DFT may not use (9 atoms): 12 s on 4 vCPUs (AMD EPYC).", "r²SCAN+rVV10 single point, 3 runs (9 atoms): from 19 s (36 k-points) to 80 s (36 k-points, spin-polarised) on 4 vCPUs (Intel Xeon), summing to 2.3 min.", "r²SCAN+rVV10 relaxation, 2 runs (9 atoms): 29 s (100 k-points, 2 steps) and 66 s (75 k-points, 7 steps) on 16 vCPUs (Intel Xeon).", "r²SCAN+rVV10 single point with band energies (9 atoms, 64 k-points, bands at 56 k-points): 16 s on 16 vCPUs (Intel Xeon).", "r²SCAN+rVV10 single point with band energies (9 atoms, 64 k-points, bands at 15 k-points): 27 s on 4 vCPUs (Intel Xeon).", "r²SCAN+rVV10+SOC single point with band energies, 2 runs (9 atoms, 36 k-points): 32 s (bands at 11 k-points) and 6.4 min (with a search for the band edges over many further k-points) on 16 vCPUs.", "Together these used 2.5 vCPU-hours."]}}